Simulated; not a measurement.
{"formula": "LiGd4AuO8", "space_group": "Cmmm", "property": "orbital make-up of the electronic states", "method": {"name": "r²SCAN, with Löwdin's projections of the states", "program": "our DFT code", "known_error": "In our tests on 61 crystals, our DFT code and VASP agreed within 0.05 eV on a centre and 1 point on a share nine times in ten, but another choice of orbitals often changes a share by 10 to 60% of itself, and typically moves a centre by 0.1 eV, or by 0.3 for an early metal's d and 0.7 for a metal's p."}, "notes": ["Our DFT code projects the states on free atoms' orbitals, made orthogonal by Löwdin's method, and our own script averages over energy, so counts and shares are approximate.", "A shell's centre is the mean energy of the middle 80% of its filled states, over all its element's atoms, and its marks are the means around their 10% and 90% points. Its count includes its share of the bonds, so a formally empty shell has one too.", "What a shell has below the lowest energy that is counted, as in the 2s bands of N, O and F, is left out, so its count can be short.", "r²SCAN puts Gd's filled 4f states about 3 eV too high, and its empty ones too low.", "Energies are from the valence-band top, and states are counted down to −12 eV. A shell may have gaps between its marks, so its centre is a mean and needn't be a level. Weight in a distant band can pull a mark far out, and the centre too.", "The shares of the highest filled and the lowest empty state are means over any states that are degenerate with them. Those within 0.3 eV can differ, since a flatter band nearby can outweigh that state.", "The rest of the states lies in shells that aren't named, such as most elements' outer s, or in no orbital, as between the atoms. Most metals' empty p shells aren't projected on, so their neighbours' counts and shares take in part of that weight.", "The d shell of Gd is wide enough to take in part of the neighbours' states, so its weight in the filled states can be too high.", "These states are calculated without spin–orbit coupling, which would split Au 5d and Gd 4f.", "The remaining notes are on the crystal's structure and ground state.", "The gap in r²SCAN is typically 20 to 30% too narrow, by our tests.", "r²SCAN can choose the wrong magnetic order, or give one to a crystal that really has none."], "values": {"filled_shells": {"Gd 5d": {"electrons_per_atom": 1.2, "centre_eV": -2.51, "lower_mark_eV": -4.2, "upper_mark_eV": -1.0}, "Gd 4f": {"electrons_per_atom": 7.1, "centre_eV": -2.4, "lower_mark_eV": -2.8, "upper_mark_eV": -1.7}, "Au 5d": {"electrons_per_atom": 8.7, "centre_eV": -4.53, "lower_mark_eV": -6.2, "upper_mark_eV": -1.0}, "O 2p": {"electrons_per_atom": 4.9, "centre_eV": -2.0, "lower_mark_eV": -4.4, "upper_mark_eV": -0.5}}, "shares_within_0.3_eV_of_the_valence_band_top_percent": {"O 2p": 77, "Au 5d": 12, "Gd 4f": 6, "Gd 5d": 3, "the rest": 2}, "shares_within_0.3_eV_of_the_conduction_band_bottom_percent": {"O 2p": 44, "Au 5d": 39, "Gd 5d": 2, "Gd 4f": 1, "the rest": 14}, "shares_of_the_highest_filled_state_percent": {"O 2p": 69, "Au 5d": 24, "Gd 4f": 3, "Gd 5d": 3, "the rest": 2}, "shares_of_the_lowest_empty_state_percent": {"O 2p": 40, "Au 5d": 39, "Gd 5d": 3, "Gd 4f": 1, "the rest": 17}}, "structure": {"cell": {"a": 5.569, "b": 11.803, "c": 5.569}, "sites": [["Li", "2a", 0, 0, 0], ["Gd", "4i", 0, 0.3492, 0], ["Gd", "4j", 0, 0.1512, 0.5], ["Au", "2c", 0.5, 0, 0.5], ["O", "8m", 0.25, 0.25, 0.2496], ["O", "8o", 0.2479, 0, 0.2479]], "relaxed_in": "r²SCAN", "starting_structure": "a guess, made by putting other elements into another crystal's structure, and relaxing or resizing it with learned potentials"}, "ground_state": {"method": "r²SCAN", "program": "our DFT code", "energy_above_hull_meV_per_atom": 15, "magnetic_order": "antiferromagnetic"}, "run_times": {"this_property": ["Our DFT code, r²SCAN single point with density of states (14 atoms, 5×5×5 k-mesh, 1,210-point k-mesh for the density of states, spin-polarised): 3.9 min on 16 vCPUs (Intel Xeon)."]}}